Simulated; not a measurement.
{"material": "a (001) superlattice of perovskite SrTiO₃ and BaTiO₃, with 1 and 1 planes of cations in turn, stress-free", "wanted": "its energy against competing phases", "series": ["a (001) superlattice of perovskite SrTiO₃ and another oxide, with 1 and 1 planes of cations in turn, stress-free: that oxide changes", "a (hkl) superlattice of perovskite SrTiO₃ and BaTiO₃, with 1 and 1 planes of cations in turn, stress-free: the layers' plane changes", "a (001) superlattice of perovskite SrTiO₃ and BaTiO₃, stress-free: the number of planes of each changes"], "method": "Plane-wave PAW DFT in VASP 6.6.1 (a patched build, r10), at 0 K and without spin, in a neutral periodic cell, Sr₄Ba₄Ti₈O₂₄. It has a cutoff of 600 eV, mostly the GW potentials, a correction for Pulay stress, and 8 k-points, moved a quarter of a step off Γ. The learned potential PET-MAD searched for distortions from 34 shaken starts, and PBEsol relaxed its lowest minimum. Each functional relaxed the atoms and the lattice itself, and went on downhill wherever a vibration at Γ was unstable, alone or with a strain, whose stiffness was taken from the learned potential. So only distortions with this cell's period were tried. Each other phase has its own search and relaxations, in a cell and on a k-mesh of its own. HSE06's energies are for the r²SCAN+rVV10 structures, as PBEsol's on a fine k-mesh plus the hybrid's change from it on a coarse one.", "definitions": "A formula unit is that of the undoped host, SrTiO₃, with its share of any added or missing atoms. Energies have no zero-point or thermal part, and no surfaces. A cell's framework is the bonds of the cations on Ti's sites, up to 1.3 times each one's mean length. The cell counts as its phase while it keeps most of the ideal framework's bonds, gains few others, and keeps roughly its shape, so it may be tilted, distorted, or rebuilt around a dopant. Coordinations are Hoppe's effective ones. Other compounds of these elements, which weren't tried, may lie lower.", "known_errors": ["These energies have no check against measurements for such oxides.", "No superlattice has a check against measurements.", "In four cases, finer k-meshes moved these energies by up to 1.5 meV per formula unit (6% of that difference), and HSE06's by up to 4 meV (1% of that one).", "The learned potential slightly favours polar forms. Of the first 135 cells that were searched again from another seed, two ended lower, by 1 and 4 meV per formula unit. "], "a_formula_unit_could_split_into": {"perovskite SrTiO₃": 0.5, "perovskite BaTiO₃": 0.5}, "its energy over the compounds into which it could split, in meV per formula unit": {"r²SCAN+rVV10": 11.5, "PBEsol": 9.4, "LDA": 10.4, "HSE06": 13.5, "methods_agree_on_the_sign": "yes"}, "each_phase_in_r²SCAN+rVV10": {"perovskite": {"space_group": "Cm", "a_b_c_A": [3.951, 3.951, 3.949], "volume_per_formula_unit_A3": 61.64, "mean_bond_A_and_coordination": {"Sr": [2.755, 11.8], "Ba": [2.822, 11.9], "Ti": [1.954, 5.6]}, "framework's_bonds": {"ideal": 48, "lost": 0, "new": 0}, "largest_shift_from_an_ideal_site_A": 0.16, "HSE06_gap_eV": 3.63}, "perovskite SrTiO₃": {"space_group": "Cc", "a_b_c_A": [3.899, 3.899, 3.894], "volume_per_formula_unit_A3": 59.2, "mean_bond_A_and_coordination": {"Sr": [2.743, 11.7], "Ti": [1.949, 5.9]}, "framework's_bonds": {"ideal": 24, "lost": 0, "new": 0}, "largest_shift_from_an_ideal_site_A": 0.13, "HSE06_gap_eV": 3.49}, "perovskite BaTiO₃": {"space_group": "R3m", "a_b_c_A": [4.005, 4.005, 4.007], "volume_per_formula_unit_A3": 64.27, "mean_bond_A_and_coordination": {"Ba": [2.829, 11.9], "Ti": [1.952, 5.1]}, "framework's_bonds": {"ideal": 24, "lost": 0, "new": 0}, "largest_shift_from_an_ideal_site_A": 0.19, "HSE06_gap_eV": 3.87}}, "run_times": ["a search with the learned potential PET-MAD, 3 runs (20 to 40 atoms): 81 to 165 s each on 16 vCPUs (AMD EPYC).", "PBEsol relaxation in VASP, 2 runs (40 atoms): 332 to 408 s each on 32 vCPUs (AMD EPYC).", "PBEsol forces on displaced atoms in VASP, 3 runs (40 atoms): 1,179 to 1,813 s each on 32 vCPUs (AMD EPYC, Intel Xeon).", "r²SCAN+rVV10 relaxation in VASP, 2 runs (40 atoms): 903 to 1,668 s each on 32 vCPUs (AMD EPYC, Intel Xeon).", "PBEsol permittivity and Born charges by perturbation theory in VASP, 2 runs (40 atoms): 2,134 to 2,192 s each on 32 vCPUs (AMD EPYC, Intel Xeon).", "r²SCAN+rVV10 forces on displaced atoms in VASP, 3 runs (40 atoms): 1,103 to 1,348 s each on 32 vCPUs (AMD EPYC).", "r²SCAN+rVV10 relaxation under constant forces in VASP, 4 runs (40 atoms): 1,247 to 1,516 s each on 32 vCPUs (AMD EPYC).", "r²SCAN+rVV10 levels on a fine mesh in VASP (40 atoms): 741 s on 32 vCPUs (AMD EPYC).", "PBEsol relaxation under constant forces in VASP, 2 runs (40 atoms): 573 to 1,000 s each on 32 vCPUs (AMD EPYC).", "PBEsol levels on a fine mesh in VASP, 2 runs (40 atoms): 594 to 721 s each on 32 vCPUs (AMD EPYC).", "LDA relaxation in VASP (40 atoms): 1,155 s on 32 vCPUs (AMD EPYC).", "LDA forces on displaced atoms in VASP, 2 runs (40 atoms): 353 to 959 s each on 32 vCPUs (AMD EPYC).", "LDA permittivity and Born charges by perturbation theory in VASP (40 atoms): 2,352 s on 32 vCPUs (AMD EPYC).", "LDA relaxation under constant forces in VASP, 2 runs (40 atoms): 446 to 466 s each on 32 vCPUs (Intel Xeon).", "LDA levels on a fine mesh in VASP (40 atoms): 382 s on 32 vCPUs (Intel Xeon).", "HSE06 single point in VASP, 3 runs (20 to 40 atoms): 371 to 1,385 s each on 32 vCPUs (AMD EPYC).", "dielectric-dependent hybrid single point in VASP (40 atoms): 1,166 s on 32 vCPUs (AMD EPYC).", "PBEsol relaxation in VASP, 6 runs (20 atoms): 125 to 316 s each on 16 vCPUs (AMD EPYC, Intel Xeon).", "PBEsol forces on displaced atoms in VASP, 4 runs (20 atoms): 767 to 1,289 s each on 16 vCPUs (AMD EPYC).", "r²SCAN+rVV10 relaxation in VASP, 3 runs (20 atoms): 293 to 1,237 s each on 16 vCPUs (AMD EPYC).", "PBEsol permittivity and Born charges by perturbation theory in VASP, 2 runs (20 atoms): 1,120 to 1,308 s each on 16 vCPUs (AMD EPYC, Intel Xeon).", "r²SCAN+rVV10 forces on displaced atoms in VASP, 5 runs (20 atoms): 593 to 859 s each on 16 vCPUs (AMD EPYC).", "LDA relaxation in VASP, 2 runs (20 atoms): 174 to 856 s each on 16 vCPUs (AMD EPYC, Intel Xeon).", "LDA forces on displaced atoms in VASP, 3 runs (20 atoms): 135 to 547 s each on 16 vCPUs (AMD EPYC).", "PBEsol levels on a fine mesh in VASP, 2 runs (20 atoms): 176 to 291 s each on 16 vCPUs (AMD EPYC)."]}